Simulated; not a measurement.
{"formula": "PdSnTe3", "space_group": "C2/m", "property": "Bader charges", "method": {"name": "r²SCAN+rVV10, with Bader's analysis of the density", "program": "our DFT code", "known_error": "In our tests on over 100 crystals, our DFT code's and VASP's mean charges of an element differed by 0.01 e in the median, and by about 0.3 e at most, in perchlorates, where our DFT code's match a calculation with all the electrons."}, "notes": ["Sites are numbered by element in the order of the structure's list, and are given only where an element's atoms differ by 0.05 e or more.", "A Bader charge is not an oxidation state: in a salt it's usually smaller, and in an alloy it also counts how the atoms share the space.", "Our own script averages the atoms' charges, and gives any maximum of the density on a bond between two like atoms of a non-metal or metalloid to those atoms.", "The values leave out spin–orbit coupling.", "The remaining notes are on the crystal's structure and ground state.", "Without spin–orbit coupling, a narrow gap in r²SCAN+rVV10 of a compound of Sb, Te, Hg or Tl can be too wide as well as too narrow."], "structure": {"cell": {"a": 16.55, "b": 4.036, "c": 10.123, "beta": 105.5}, "sites": [["Pd", "4i", 0.1273, 0, 0.4713], ["Sn", "4i", 0.4112, 0, 0.193], ["Te", "4i", 0.1332, 0, 0.9965], ["Te", "4i", 0.3052, 0, 0.3662], ["Te", "4i", 0.4148, 0, 0.7004]], "relaxed_in": "r²SCAN+rVV10", "starting_structure": "a guess, made by putting other elements into a known structure and scaling its cell"}, "values": {"mean_charges_e": {"Pd": -0.13, "Sn": 0.75, "Te": -0.21}, "charges_of_unlike_sites_e": {"Te1": -0.41, "Te2": -0.09, "Te3": -0.11}, "mean_basin_volumes_Å3": {"Pd": 23.8, "Sn": 25.5, "Te": 37.9}}, "ground_state": {"method": "r²SCAN+rVV10", "program": "our DFT code", "energy_above_hull_meV_per_atom": 119, "magnetic_order": "none"}, "run_times": {"this_property": ["Our DFT code, r²SCAN+rVV10 single point with Bader charges (10 atoms, 120 k-points): 13 s on 16 vCPUs (Intel Xeon)."]}}